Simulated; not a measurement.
{"material": "P2₁3 RuSi(100) on I4/mmm Ca₄P₂O(001)", "family": "junctions of semiconductors and insulators", "design": {"substrate": "Ca4P2O", "film": "RuSi", "fit": 1}, "method": "One abrupt interface between two stoichiometric slabs in vacuum, at 0 K, with the film strained to the substrate. Indices are on the axes of each space group's standard setting. Each crystal was relaxed beforehand in r²SCAN+rVV10 in VASP. The learned potential PET-MAD ranked its faces and endings, and with D3 chose the arrangement, and but for magnetic metals and some other magnets set the film's thinning and inner displacements and each slab's far face, which DFT holds as they are. r²SCAN+rVV10 in our DFT code (PAW, 480 eV, dipole correction) relaxed up to 6 Å on each side of the interface, and the same atoms of each slab alone, for up to three pairs of endings. The values are those of the pair with the highest work of separation less the cost of its two cuts, which is the potential's less what the bare slabs gain in DFT. Band edges are those of the unstrained bulk crystals in HSE06, plus any spin–orbit shift from r²SCAN in VASP, lined up by the atoms' potentials in each slab's middle, and followed to the interface along any field there.", "check_against_measurements": {"summary": "The valence offsets were compared with published measurements on 103 pairs, whatever face was measured, and the conduction offsets on 40, many of them derived from measured gaps. They were 0.91 and 0.93 eV off (root mean square). Half of the valence offsets were within 0.38 eV, but 19 missed by over 1 eV, and the worst by 3.9 eV. Sorted afterwards, those with a face that is said to be made neutral by a partly filled plane, or with a warning of a field, did no better than predicting no change, and those with a gap of over 6 eV were about 1.2 eV off. The work and the dipole are unchecked. About a fifth of the library was added after this comparison: most of its magnets, ordered alloys and semimetals, every crystal of over 24 atoms, and those with Pr, Nd or a noble gas.", "properties": {"valence offset": {"bar": "missed, with a mean error in a change of 0.92 eV, against a bar of 0.35 and 1.76 for predicting no change", "least_change_taken_as_resolved": "0.95 eV"}, "conduction offset": {"bar": "missed, with a mean error in a change of 0.70 eV, against a bar of 0.35 and 1.42 for predicting no change", "least_change_taken_as_resolved": "0.95 eV"}}}, "known_limit": "Our DFT code often warns that a k-mesh, which is shifted off Γ, lacks the crystal's symmetry. For 107 bulk crystals with that warning, the HSE06 gaps were within 0.1 eV of VASP's. Its effect on the slabs is untested.", "warnings": ["Nothing tests how far the two crystals would react in time, or whether this interface could be grown. Other faces, endings or oxygen contents can give very different values."], "caution": "Some of these results are doubtful; see the notes after them.", "substrate": {"formula": "Ca4P2O", "space_group": "I4/mmm", "lattice_lengths_A": [4.483, 4.483, 15.008], "face": "(001)", "cells_in_the_ending": 1, "outer_planes_before_relaxing": "Ca, P at 0.6 Å, Ca₂O at 2.6 Å", "on_the_relaxed_bare_face": "each element's outermost atom lies at a depth of 0.0 Å for Ca, 0.4 Å for P and 2.5 Å for O", "hse06_gap_eV": 2.04, "r2scan_rvv10_gap_without_spin_orbit_coupling_eV": 1.58, "spin_orbit_coupling_included": false, "bare_ionisation_energy_eV": 3.95, "bare_electron_affinity_eV": 1.91}, "film": {"formula": "RuSi", "space_group": "P2_13", "lattice_lengths_A": [4.701, 4.701, 4.701], "face": "(100)", "cells_in_the_ending": 1, "outer_planes_before_relaxing": "RuSi, RuSi at 1.1 Å, RuSi at 2.4 Å", "on_the_relaxed_bare_face": "each element's outermost atom lies at a depth of 0.0 Å for Ru and 0.1 Å for Si", "note": "The lattice lengths are the unstrained crystal's, and the bare levels the strained film's.", "hse06_gap_eV": 0.7, "r2scan_rvv10_gap_without_spin_orbit_coupling_eV": 0.3, "spin_orbit_coupling_included": true, "bare_ionisation_energy_eV": 4.88, "bare_electron_affinity_eV": 4.19}, "fit": "1 cell of RuSi(100) on 1 of Ca₄P₂O(001), with [001] along [010], in 20.1 Å² and 61 atoms; the film is strained by −4.6% and −4.6% in the plane and +6.8% along its normal", "values": {"valence_offset_eV": 0.77, "conduction_offset_eV": -0.57, "work_of_separation_J_per_m2": 2.57, "shortest_distance_across_A": 2.37, "interface_dipole_eV": 1.7, "alignment": "straddling (type I), with the lower conduction edge in RuSi and the higher valence edge in RuSi"}, "standard_errors": {}, "definitions": {"valence_offset_eV": "The film's valence edge less the substrate's.", "conduction_offset_eV": "The film's conduction edge less the substrate's.", "work_of_separation_J_per_m2": "The energy to part the interface into two relaxed slabs, with the film still strained.", "shortest_distance_across_A": "The shortest distance between an atom of the substrate and one of the film.", "interface_dipole_eV": "How far joining raises the film's levels against the substrate's, from where a common vacuum level puts them."}, "search": ["the learned potential PET-MAD, with D3's dispersion, relaxed 32 placings, and has a work of separation of 2.88 J/m² for this one", "Ca₄P₂O ends, before relaxing and in one cell of its face, in Ca, P at 0.6 Å, Ca₂O at 2.6 Å", "RuSi ends, before relaxing and in one cell of its face, in RuSi, RuSi at 1.1 Å, RuSi at 2.4 Å", "RuSi is chiral, and the search may have laid it in either hand"], "other_endings": [], "bonding": "shortest distance across 2.37 Å (Ru–P, the film's atom first); contacts within 1.17 times their covalent radii and 0.7 Å of both atoms' shortest: Ru–P 5.0 per nm² at 2.37 Å, Si–Ca 5.0 per nm² at 2.95 Å, Ru–Ca 5.0 per nm² at 3.13 Å", "structure": {"cell_A": [[4.483, 0.0, 0.0], [0.0, 4.483, 0.0], [0.0, 0.0, 60.48]], "symbols": "Ca P Ca Ca O P Ca Ca P Ca Ca O P Ca Ca P Ca Ca O P Ca Ru Si Si Ru Ru Si Si Ru Ru Si Si Ru Ru Si Si Ru Ru Si Si Ru Ru Si Si Ru Ru Si Si Ru Ru Si Si Ru Ru Si Si Ru Ru Si Si Ru", "substrate_atoms": 21, "positions_from_the_learned_potential_A": [[0.0, 0.01, 7.46], [2.24, 2.24, 7.91], [2.24, 4.48, 9.97], [4.48, 2.24, 9.97], [4.48, 4.48, 9.93], [2.24, 2.24, 12.03], [4.48, 4.48, 12.59], [2.24, 2.24, 14.89], [0.0, 0.0, 15.45], [0.0, 2.24, 17.49], [2.24, 0.0, 17.49], [2.24, 2.24, 17.49], [0.0, 0.0, 19.53], [2.24, 2.24, 20.09], [0.0, 0.0, 22.39], [2.24, 2.24, 22.95], [2.25, 4.48, 24.96], [4.47, 2.24, 24.98], [0.0, 4.48, 24.91], [2.21, 2.23, 26.97], [0.13, 0.01, 27.62], [4.18, 1.14, 53.02], [0.52, 3.38, 52.95], [1.9, 1.22, 52.21], [2.75, 3.39, 51.99], [0.55, 4.43, 50.66], [4.13, 2.09, 50.54], [2.73, 4.34, 49.74], [1.84, 2.19, 49.53], [4.08, 1.07, 48.22], [0.5, 3.41, 47.98], [1.89, 1.17, 47.27], [2.79, 3.31, 47.02], [0.55, 4.45, 45.71], [4.14, 2.11, 45.47], [2.74, 4.35, 44.76], [1.84, 2.2, 44.51], [4.08, 1.07, 43.2], [0.5, 3.4, 42.96], [1.89, 1.17, 42.25], [2.79, 3.31, 42.0], [0.55, 4.45, 40.69], [4.14, 2.11, 40.45], [2.74, 4.35, 39.74], [1.84, 2.2, 39.49], [4.08, 1.07, 38.18], [0.5, 3.4, 37.94], [1.89, 1.17, 37.23], [2.79, 3.31, 36.98], [0.55, 4.45, 35.67], [4.14, 2.11, 35.43], [2.74, 4.35, 34.72], [1.84, 2.2, 34.49], [4.09, 1.06, 33.17], [0.49, 3.39, 32.91], [1.89, 1.15, 32.24], [2.79, 3.3, 31.98], [0.48, 4.47, 30.67], [4.15, 2.17, 30.25], [2.68, 0.01, 29.85], [1.94, 2.27, 29.31]], "relaxed_positions_A": [[0.0, 0.01, 7.46], [2.24, 2.24, 7.91], [2.24, 4.48, 9.97], [4.48, 2.24, 9.97], [4.48, 4.48, 9.93], [2.24, 2.24, 12.03], [4.48, 4.48, 12.59], [2.24, 2.24, 14.89], [0.0, 0.0, 15.45], [0.0, 2.24, 17.49], [2.24, 0.0, 17.49], [2.24, 2.24, 17.49], [0.0, 0.0, 19.53], [2.24, 2.24, 20.09], [0.0, 0.0, 22.39], [2.24, 2.24, 22.95], [2.23, 4.48, 24.94], [4.46, 2.24, 24.95], [-0.01, 4.49, 24.86], [2.16, 2.24, 27.0], [0.13, 0.03, 27.64], [4.22, 1.12, 53.08], [0.56, 3.36, 53.01], [1.95, 1.2, 52.27], [2.8, 3.37, 52.05], [0.59, 4.4, 50.72], [4.18, 2.07, 50.6], [2.78, 4.32, 49.8], [1.88, 2.17, 49.59], [4.12, 1.05, 48.28], [0.54, 3.39, 48.04], [1.93, 1.15, 47.33], [2.84, 3.29, 47.08], [0.6, 4.42, 45.78], [4.18, 2.09, 45.53], [2.78, 4.33, 44.82], [1.88, 2.18, 44.57], [4.12, 1.05, 43.26], [0.54, 3.38, 43.02], [1.93, 1.15, 42.31], [2.84, 3.29, 42.06], [0.6, 4.42, 40.76], [4.18, 2.09, 40.51], [2.78, 4.33, 39.8], [1.88, 2.18, 39.55], [4.12, 1.05, 38.24], [0.54, 3.38, 38.0], [1.93, 1.15, 37.29], [2.84, 3.29, 37.04], [0.6, 4.42, 35.73], [4.18, 2.09, 35.49], [2.78, 4.32, 34.76], [1.87, 2.19, 34.54], [4.12, 1.06, 33.25], [0.56, 3.4, 32.98], [1.94, 1.15, 32.27], [2.86, 3.29, 32.06], [0.52, 4.46, 30.75], [4.18, 2.16, 30.3], [2.73, -0.0, 29.91], [1.97, 2.26, 29.36]], "largest_force_eV_per_A": 0.042}, "notes_on_the_results": {"warnings": ["Alone, the slab of RuSi has states deep in its gap, as a face that isn't fully reconstructed does. Its bare levels, the dipole and the work may therefore be far from a real surface's, and so may the line-up where the crystals hardly bond.", "The joined cell has next to no gap in r²SCAN, so the offsets depend on how the states there are filled."]}, "run_times": ["structure search with the learned potential PET-MAD and D3 (61 atoms): 108 s on 16 vCPUs (AMD EPYC).", "r²SCAN+rVV10 potentials and edges of a bulk crystal in our DFT code, 2 runs (7 to 8 atoms): 5 to 6 s each on 16 vCPUs (AMD EPYC).", "HSE06 band edges of a bulk crystal in our DFT code, 2 runs (7 to 8 atoms): 6 to 9 s each on 16 vCPUs (AMD EPYC).", "r²SCAN+rVV10 relaxation of a slab in our DFT code, 3 runs (21 to 61 atoms): 14 to 104 s each on 16 vCPUs (AMD EPYC).", "r²SCAN+rVV10 single point of a slab in our DFT code, 3 runs (21 to 61 atoms): 16 to 89 s each on 16 vCPUs (AMD EPYC)."]}